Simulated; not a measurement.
{"property": "nucleation of a metal on a surface: a small cluster, flat against heaped", "metal": "Nb", "atoms": 3, "substrate": "Ir(111)", "series": ["Nb clusters on Ir(111), by the number of atoms", "Clusters of 3 atoms on Ir(111), by the metal", "Clusters of 3 Nb atoms, by the substrate"], "slab": "The slab was cut from the bulk crystal, and its lowest 32 atoms are held. Its cell has 64 atoms.", "method": "Plane-wave PAW DFT, with a dipole correction, a 3×3 k-mesh and 0.15 eV of Gaussian smearing, from which the energies are extrapolated to none. r²SCAN+rVV10 (cutoff 570 eV) chose the structures. RPBE (420 eV) and PBEsol (420 eV) relaxed those again wherever they give a value, with no wider search. Each of these has its own lattice constant. In the DFT code each final energy had a search for lower electronic states with collinear spins, which doesn't try every magnetic order. There is no spin–orbit, zero-point or thermal term, and no vibrations were calculated. The free atom is in each method's lowest state, which needn't be the real atom's.", "search": "The learned potentials PET-MAD-S v1.6.0 and PET-OMat-S v1.0.0 (with D3) relaxed 200 random, grown and altered starts, and any that split or came within 4.3 Å of its periodic image was dropped. r²SCAN+rVV10 at 450 eV on a 2×2 k-mesh shifted off Γ began to relax 8 of their low structures, and went on with 4, of which 1 had the full settings. A potential also chose some of the relaxations' steps, but every structure here ends on DFT's own forces (at most 0.06 eV/Å, or 0.08 in the other relaxed methods).", "definitions": "A cluster is heaped if an atom sits on top of others, or stands over 1.2 Å above one and clearly further from the slab, so an upright one counts. Any other is called flat, and can be tilted, puckered or even three-dimensional. Either may be a saddle. One under which a bond of the slab has parted counts apart, as reacted. Reactions, alloying and defects weren't searched for. But for their difference, the energies are of the lower of flat and heaped, and a positive binding is a gain.", "known_errors": "This method missed our own marks against measurements. In r²SCAN+rVV10, dimers' binding on metals had a median error of 47% (0.09 eV; always guessing the measured median gives 34%), too strong in 6 of 14, with the right sign in 10 of 11 changes over 0.1 eV. Lone atoms' binding, nearly all on metals, had a median error of 26% (0.53 eV; always guessing the measured median gives 15%), too strong in 21 of 26, with the right sign in 48 of 62 changes over 0.1 eV. Whether the flat cluster of six is the lower gave the observed wetting in 50 of 59 pairs, and wrongly said 'wets' in 9 and 'does not wet' in 0, while guessing that metals alone are wetted gets 50. No nitride, silica or passivated face was among these. A search of twice the effort from another seed, on 25 random pairs of this sort, ended over 0.1 eV lower for 8 of 129 structures and as much higher for 1 (by at most 1.2 eV, or 11% of that one's binding against free atoms). It found 6 forms that the first hadn't, and missed 3. With a denser mesh (and a metal one layer thicker) or a wider sheet, the binding per atom of 12 clusters of four against free atoms moved by at most 0.09 eV (2%). Heaped less flat moved by at most 0.11 eV (10% of its mean size), but for one case whose new search missed the lowest heap, by 2.0 eV.", "doubts": ["Some of these results are doubtful; see the notes after them."], "energies_eV": {"binding per atom, against lone adatoms": {"r²SCAN+rVV10": -0.36, "RPBE": -0.33, "PBEsol": -0.3}, "binding of the last atom, against a lone adatom": {"r²SCAN+rVV10": -0.53, "RPBE": -0.49, "PBEsol": -0.4}, "energy per atom over the bulk metal": {"r²SCAN+rVV10": 0.03, "RPBE": 0.14, "PBEsol": 0.22}, "binding per atom, against free atoms": {"r²SCAN+rVV10": 6.73, "RPBE": 6.25, "PBEsol": 7.49}}, "agreement_on_the_sign": {"binding per atom, against lone adatoms": "all 3 methods agree"}, "forms_not_found": {"heaped": "The potentials' search gave no heaped structure, so DFT tried none."}, "structures_in_r²SCAN+rVV10": {"surface_cell_ang": [[10.84, 0.0], [5.42, 9.39]], "flat": {"shape": "planar", "raised_atoms": 0, "distances_between_neighbours_ang": [3.12, 3.12, 3.12], "each_atom's_nearest_in_the_slab_ang": ["Ir 2.40, Ir 2.40, Ir 2.59", "Ir 2.40, Ir 2.40, Ir 2.59", "Ir 2.40, Ir 2.40, Ir 2.59"], "heights_over_the_clean_slab's_highest_atom_but_H_ang": [1.94, 1.94, 1.94], "largest_move_of_a_slab_atom_but_H_ang": 0.15, "bader_charge_e": 2.79, "atoms'_Hirshfeld_moments_muB": [0.0, 0.0, 0.0], "moment_of_the_cell_muB": 0.0, "work_function_eV": 3.3, "binding_within_the_cluster_lifted_off_and_frozen_eV": 3.75, "binding_of_that_frozen_cluster_to_the_slab_eV": 16.45, "distance_to_its_periodic_image_ang": 7.7, "atoms_from_its_middle_ang": ["Nb 0.00 1.80 0.00", "Nb -1.56 -0.90 0.00", "Nb 1.56 -0.90 0.00"], "nearest_slab_atoms_ang": ["Ir 2.80 0.03 -1.83", "Ir -2.80 0.03 -1.83", "Ir 1.43 2.41 -1.83", "Ir -1.37 -2.44 -1.83", "Ir -1.43 2.41 -1.83", "Ir 1.37 -2.44 -1.83", "Ir 0.00 0.00 -1.86"]}}, "lone_adatom": {"binding_against_the_free_atom_eV": {"r²SCAN+rVV10": 7.09, "RPBE": 6.58, "PBEsol": 7.79}, "in_r²SCAN+rVV10": {"each_atom's_nearest_in_the_slab_ang": ["Ir 2.40, Ir 2.40, Ir 2.40"], "heights_over_the_clean_slab's_highest_atom_but_H_ang": [1.82], "largest_move_of_a_slab_atom_but_H_ang": 0.15, "bader_charge_e": 1.2, "atoms'_Hirshfeld_moments_muB": [0.0], "moment_of_the_cell_muB": 0.0, "work_function_eV": 4.34}}, "free_atom's_unpaired_electrons": {"r²SCAN+rVV10": 5.0, "RPBE": 5.0, "PBEsol": 5.0}, "bulk_metal_cohesive_energy_eV": {"r²SCAN+rVV10": 6.76, "RPBE": 6.39, "PBEsol": 7.7}, "clean_slab_in_r²SCAN+rVV10": {"work_function_eV": 5.57}, "other_runs": "Those of the lone adatom, the clean slab and the other references are in this pair's record of two atoms, and each smaller cluster's in its own.", "notes_on_the_results": {"doubts": ["The program questioned the state or energy of the free atom in PBEsol (fractionally_occupied_shell)."]}, "run_times": ["search for a cluster's structures on the learned potential PET-MAD-S v1.6.0 (67 atoms): 410 s on 8 vCPUs (AMD EPYC).", "search for a cluster's structures on the learned potential PET-OMat-S v1.0.0 (67 atoms): 240 s on 8 vCPUs (AMD EPYC).", "r²SCAN+rVV10 points of a first look at a cluster (first steps chosen on PET-MAD-S v1.6.0, corrected to them), in the DFT code, 5 runs (67 atoms): 18 to 21 s each on one H100.", "r²SCAN+rVV10 points of a first look at a cluster (first steps chosen on PET-OMat-S v1.0.0, corrected to them), in the DFT code, 3 runs (67 atoms): 16 to 18 s each on one H100.", "r²SCAN+rVV10 points that relax a cluster (first steps chosen on PET-OMat-S v1.0.0, corrected to them), in the DFT code, 2 runs (67 atoms): 15 to 17 s each on one H100.", "r²SCAN+rVV10 points that relax a cluster, with the search for lower states (first steps chosen on PET-OMat-S v1.0.0, corrected to them), in the DFT code (67 atoms): 54 s on one H100.", "RPBE points that relax a cluster, with the search for lower states (first steps chosen on PET-OMat-S v1.0.0, corrected to them), in the DFT code (67 atoms): 35 s on one H100.", "PBEsol points that relax a cluster, with the search for lower states (first steps chosen on PET-OMat-S v1.0.0, corrected to them), in the DFT code (67 atoms): 28 s on one H100.", "r²SCAN+rVV10 single points of a cluster lifted off its slab, with the search for lower states, in the DFT code (3 atoms): 33 s on one H100."]}